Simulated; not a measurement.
{"formula": "CoPt2Te6", "space_group": "P-31m", "property": "Bader charges", "method": {"name": "r²SCAN+rVV10, with Bader's analysis of the density", "program": "our DFT code", "known_error": "In our tests on over 100 crystals, our DFT code's and VASP's mean charges of an element differed by 0.01 e in the median, and by about 0.3 e at most, in perchlorates, where our DFT code's match a calculation with all the electrons."}, "notes": ["A Bader charge is not an oxidation state: in a salt it's usually smaller, and in an alloy it also counts how the atoms share the space.", "Our own script averages the atoms' charges, and gives any maximum of the density on a bond between two like atoms of a non-metal or metalloid to those atoms.", "Electrons between the atoms, as in an electride, count as an atom's unless the density has a maximum there.", "The values leave out spin–orbit coupling."], "values": {"mean_charges_e": {"Co": 0.15, "Pt": -0.46, "Te": 0.13}, "mean_basin_volumes_Å3": {"Co": 12.3, "Pt": 21.0, "Te": 27.2}}, "structure": {"cell": {"a": 6.863, "c": 5.328}, "sites": [["Co", "1a", 0, 0, 0], ["Pt", "2c", "1/3", "2/3", 0], ["Te", "6k", 0.3194, 0, 0.2497]], "relaxed_in": "r²SCAN+rVV10", "starting_structure": "a guess, made by putting other elements into another crystal's structure, and relaxing or resizing it with learned potentials"}, "ground_state": {"method": "r²SCAN+rVV10", "program": "our DFT code", "energy_above_hull_meV_per_atom": 0, "magnetic_order": "none"}, "run_times": {"this_property": ["Our DFT code, r²SCAN+rVV10 single point with Bader charges (9 atoms, 490 k-points): 40 s on 4 vCPUs (AMD EPYC)."]}}